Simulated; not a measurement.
{"formula": "Ti3NbIn2", "space_group": "P-3m1", "property": "plasma frequency and Fermi velocity", "method": {"name": "r²SCAN", "program": "The DFT code and BoltzTraP2 26.3.1", "known_error": "In our tests on 28 metals, its plasma frequencies missed the measured ones by 13% in the median and were mostly too high, most of all in the magnets Fe and FeSn, at 1.7 and 2.6 times the measured."}, "notes": ["BoltzTraP2 interpolated the bands from 231 irreducible k-points. The sums over the Fermi surface are at 300 K, without spin–orbit coupling. The plasma frequency is Drude's, unscreened. All electrons are taken to have one mean free path λ, which isn't calculated. Correlations that make electrons heavier are left out.", "These are the figures of the magnetic order that is given, and can change much with that order."], "caution": "The crystal's structure or ground state is in some doubt; see the notes after the results.", "values": {"plasma_frequency_eV": 2.57, "rms_fermi_velocity_1e5_m_per_s": 2.55, "resistivity_times_mean_free_path_1e-16_ohm_m2": 19.8, "lowest_plasma_frequency_eV": 2.49, "highest_plasma_frequency_eV": 2.61, "resistivity_times_mean_free_path_along_best_axis_1e-16_ohm_m2": 19.3, "resistivity_times_mean_free_path_along_worst_axis_1e-16_ohm_m2": 20.9}, "structure": {"cell": {"a": 4.682, "c": 5.794}, "sites": [["Ti", "1a", 0, 0, 0], ["Ti", "2d", "1/3", "2/3", 0.3267], ["Nb", "1b", 0, 0, 0.5], ["In", "2d", "1/3", "2/3", 0.8075]], "relaxed_in": "r²SCAN", "starting_structure": "a guess, made by putting other elements into another crystal's structure, and relaxing or resizing it with learned potentials"}, "ground_state": {"method": "r²SCAN", "program": "dft", "energy_above_hull_meV_per_atom": 0, "magnetic_order": "antiferromagnetic", "kind_of_order_is_decided_in_this_method": false}, "notes_on_the_results": {"notes": ["The plasma frequency is 2.61 eV in the ab plane and 2.49 along c, with a root mean square of 2.57. On their own k-mesh, these sums have 0.71 states per eV and atom at the Fermi level.", "The resistivity times λ is 19.3 × 10⁻¹⁶ Ω m² in the ab plane and 20.9 along c, with a harmonic mean of 19.8.", "The remaining notes are on the crystal's structure and ground state.", "The magnetic order is undecided, since the lowest states are too close to rank with confidence. Only some starts reach its moments, and DFT often gives such a metal moments that the real one lacks, so this one's may not be real."]}, "run_times": {"this_property": ["r²SCAN single point with band energies, 3 runs (6 atoms, 972 k-points, spin-polarised): from 20 s (bands at 231 k-points) to 64 s (bands at 320 k-points) on 16 vCPUs, summing to 1.8 min.", "BoltzTraP2, band interpolation and Boltzmann transport, 2 runs (6 atoms): 5 s (8 bands, 94 irreducible k-points) and 6 s (10 bands, 231 irreducible k-points) on 4 vCPUs (AMD EPYC).", "Together these used 29 vCPU-minutes."]}}